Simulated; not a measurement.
{"reaction": "AlH(CH3)F + HF → AlHF2 + CH4", "what": "Protolysis in the gas: the F of HF takes the place of CH3 on Al, and that leaves with its H.", "about": "One reaction of two uncharged molecules in the gas. The first is a precursor for atomic layer or chemical vapour deposition, a fragment of one or the product of its earlier exchanges, and the other a co-reactant, etchant, by-product or radical that it may meet. Such reactions run where doses overlap, and are only analogues of those on a surface. The reaction was listed by rule, so the same pair may react faster in another way, and its molecules may never have been made. Each is taken as a monomer, though some, such as BH3 and many of Al's, dimerise. Formulas show which atoms are joined, and no multiple bonds.", "method": {"program": "PySCF 2.15.1, in Gaussian basis sets with density fitting. Elements beyond Kr have scalar-relativistic core potentials, and lighter ones no relativity.", "search": "The learned potential OrbMol-v2 searched each molecule's shapes, conformers and spins. It sought the path from random guesses with the bonds half made, and by drawing the free molecules together, and followed each saddle down on both sides. Isomers of one complex are taken to interconvert freely.", "structures": "The lowest few forms of each molecule and the lowest path's saddles were relaxed in ωB97X-D3(BJ), in def2-TZVP with def2-SVP on C and H. So were that path's intermediates, and the reactants' complex and the deepest one where the potential binds them by over 34 kJ/mol, in one whole spin. That functional also gave the harmonic vibrations (by finite differences), the dipoles, the Mayer bond orders and the Hirshfeld charges, whose free atoms are spherical, spin-restricted Hartree–Fock ones.", "energies": "Single points on those structures in def2-TZVPD, with no counterpoise correction. ωB97M-V is the main method, and each molecule has the spin that is lowest in it. Open shells are unrestricted, and so is a singlet saddle, pair's complex or molecule with a partly filled d shell, where ωB97X-D3(BJ) finds that lower. Those states were tested for stability only in that functional, from which the others start. The d⁰ molecules of Cr, Ru and Os were tested too, unless a doubt says otherwise, but are taken as open shells only where all four functionals prefer that by 8 kJ/mol or more, since exact exchange favours it. Other singlet molecules are restricted and untested. r²SCAN has no exact exchange, and usually puts barriers too low. Spin–orbit coupling is left out, but for the levels of free O, OH and halogen atoms, which are from separate first-order PBE0 runs in our DFT code.", "CCSD(T)": "On restricted Hartree–Fock orbitals with a frozen core, in def2-TZVPP, plus MP2's change on going to def2-QZVPP. It isn't extrapolated to a complete basis. Transition metals' outer s and p shells, and the d shells of Ga to Br and In to I, are correlated in these valence bases with no counterpoise correction, which overbinds their saddles and complexes (by up to 26 kJ/mol, or 39%, in a few tests in MP2).", "thermal_terms": "Ideal gases at 1 bar, of rigid rotors with unscaled harmonic vibrations, each in one conformer. The entropy of modes under about 100 cm⁻¹ is damped by Grimme's formula. All the methods share these terms.", "rates": "Transition-state theory from the free reactants over each saddle, with Eckart's tunnelling. That is in series with their meeting, as hard spheres 5 Å across, and with the products' parting, by detailed balance with such a meeting (or for a single product, with its falling apart at kT/h). They're forward rates, in the limit of high pressure, with any complex in a steady state. An error of 10 kJ/mol changes one eightfold at 300 °C. The shared entropies' error can be tenfold too, and isn't in the spread."}, "known_errors": ["Against measurements on small molecules, ωB97M-V missed three of our five marks. Its reaction enthalpies are off by 7 kJ/mol on average (8%) in 27 cases with no transition metal, which passed, and by 20 (24%) in 14 with one, which missed. Its 16 rates of abstraction are off threefold on average, which passed. Its 12 other rates are off twentyfold, and their changes between like cases by 106%, which missed. The worst are its only two of transition metals: Ti(NMe2)4 with NH3 is ten million times too slow, for no known reason, and Fe(CO)4 with H2, which changes spin, 20,000 times too fast. Its 20 activation energies are off by 7 kJ/mol (42%), which missed. In that order CCSD(T), which lacks that Ti case, is off by 6%, 16%, elevenfold, eightfold and 21%. Four more cases have no calculated rate. Nearly all the rates are of silanes and germanes, and none is of Mo, W, Ru, Rh or Ir, nor of an exchange between centres, a silylation, an addition to an oxo or a transfer of O.", "In 47 random cases with a rate, most of them small, a separate search from other random starts gave one over ten times higher in 1 (2%), by 300,000 times, and over ten times lower in 2.", "DFT refines only the potential's lowest saddle for a stage, unless that fails. "], "molecules": {"AlH(CH3)F": {"spin": "singlet", "reacting_bonds": ["Al–C 1.94 Å, order 1.09"], "charges_e": ["Al +0.63"], "dipole_D": 1.88, "symmetry_number": 1}, "HF": {"spin": "singlet", "reacting_bonds": ["H–F 0.93 Å, order 0.97"], "dipole_D": 1.9, "symmetry_number": 1}, "AlHF2": {"spin": "singlet", "reacting_bonds": ["Al–F 1.65 Å, order 1.11"], "charges_e": ["Al +0.72"], "dipole_D": 1.37, "symmetry_number": 2}, "CH4": {"spin": "singlet", "reacting_bonds": ["H–C 1.10 Å, order 1.00"], "dipole_D": 0.0, "symmetry_number": 12}}, "reaction_enthalpy_at_298_K_kJ_mol": {"ωB97M-V": -181.2, "PW6B95-D3(BJ)": -183.8, "PBE0-D3(BJ)": -174.6, "r²SCAN-D4": -186.9, "CCSD(T)": -185.8, "range": "12.3 kJ/mol, 7% of their mean size", "signs": "agree"}, "of_which_zero_point_kJ_mol": 6.8, "reaction_entropy_at_298_K_J_mol_K": -15.9, "ωB97M-V_reaction_free_energy_at_1_bar_kJ_mol": {"100 °C": -175.5, "200 °C": -173.9, "300 °C": -172.1, "400 °C": -170.2}, "paths": [{"whole_spin": "singlet", "tries": 192, "path": "The lowest found. A lower one may exist.", "stages": [{"saddle_between": "the reactants' complex and the products' complex, by descents in DFT", "imaginary_mode_cm-1": "536i", "enthalpy_over_the_free_reactants_at_298_K_kJ_mol": {"ωB97M-V": -24.4, "PW6B95-D3(BJ)": -23.8, "PBE0-D3(BJ)": -29.5, "r²SCAN-D4": -40.4, "CCSD(T)": -19.9, "range": "20.5 kJ/mol, 74% of their mean size", "signs": "agree"}, "of_which_zero_point_kJ_mol": 3.7, "entropy_at_298_K_J_mol_K": -141.9, "parting": ["Al–C 2.04 Å, order 0.83", "H–F 1.05 Å, order 0.61"], "forming": ["Al–F 1.93 Å, order 0.47", "H–C 1.62 Å, order 0.26"], "charge_on_the_first_reactants_atoms_e": -0.04, "structure_Å": "Al 0.00 0.00 0.00; C 0.14 1.99 -0.40; H -0.89 2.35 -0.53; H 0.73 2.52 -1.18; H 0.55 2.39 0.55; F 1.05 -0.49 1.18; H -1.39 -0.72 -0.14; F 0.98 -0.08 -1.66; H 0.82 0.93 -1.42"}], "lowest_complexes_found": [{"what": "the reactants' complex", "enthalpy_over_the_free_reactants_at_298_K_kJ_mol": {"ωB97M-V": -48.9, "PW6B95-D3(BJ)": -48.0, "PBE0-D3(BJ)": -47.4, "r²SCAN-D4": -54.5, "range": "7.1 kJ/mol, 14% of their mean size", "signs": "agree"}, "entropy_at_298_K_J_mol_K": -126.0, "parting": ["Al–C 1.94 Å, order 1.09", "H–F 0.96 Å, order 0.84"], "forming": ["Al–F 2.09 Å, order 0.33", "H–C 3.47 Å, order 0.00"], "charge_on_the_first_reactants_atoms_e": -0.14}]}], "rates": {"°C": [100, 200, 300, 400], "log10_rate_constant_cm3_per_molecule_and_s": {"ωB97M-V": [-10.4, -10.9, -11.2, -11.4], "PW6B95-D3(BJ)": [-10.5, -11.0, -11.3, -11.5], "PBE0-D3(BJ)": [-9.8, -10.4, -10.8, -11.0], "r²SCAN-D4": [-9.3, -9.5, -9.9, -10.2], "CCSD(T)": [-11.0, -11.4, -11.6, -11.8], "range": [1.7, 1.9, 1.7, 1.6]}, "ωB97M-V_log10_chance_per_collision": [-1.2, -1.7, -2.1, -2.3], "ωB97M-V_limited_at_300_°C_by": "a saddle", "ωB97M-V_tunnelling_factor_at_the_highest_saddle": [1.0, 1.0, 1.0, 1.0]}, "doubts": ["Some of these results are doubtful; see the notes after them."], "notes_on_the_results": {"doubts": ["Its highest saddle lies below the free reactants in electronic energy, where transition-state theory overstates the rate. No barrier was sought on the way into the complex before it."]}, "run_times": ["search over shapes, conformers and spins, with the learned potential OrbMol-v2, 4 runs (2 to 7 atoms): 9 to 21 s each on 4 vCPUs (AMD EPYC, Intel Xeon).", "ωB97X-D3(BJ) relaxations and vibrations, and single points in four functionals, in PySCF, 4 runs (2 to 7 atoms): 10 to 75 s each on 4 vCPUs (AMD EPYC).", "search for a reaction's path, with the learned potential OrbMol-v2, 2 runs (9 atoms): 132 to 334 s each on 16 vCPUs (AMD EPYC).", "ωB97X-D3(BJ) saddle search and vibrations, and single points in four functionals, in PySCF (9 atoms): 709 s on 4 vCPUs (Intel Xeon).", "ωB97X-D3(BJ) relaxation of a complex, its vibrations, and single points in four functionals, in PySCF (9 atoms): 263 s on 4 vCPUs (Intel Xeon).", "CCSD(T) in a triple-zeta basis, and MP2 in that and a quadruple-zeta one, in PySCF (9 atoms): 120 s on 8 vCPUs (AMD EPYC).", "CCSD(T) in a triple-zeta basis, and MP2 in that and a quadruple-zeta one, in PySCF, 4 runs (2 to 7 atoms): 4 to 66 s each on 4 vCPUs (AMD EPYC)."]}